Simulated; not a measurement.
{"series": "On MgF₂(110), one Mg atom takes one CH₃CN after another", "what_changes": "their number", "about": "These values are gathered from the members' own records, and the series may have further members that aren't given here. A pair of members is compared in the methods that have both. The methods disagree on it if two put it in opposite orders, each by more than any stated margin, and it's otherwise too close to tell if one is within that margin. Signs are counted likewise. A percentage is null where the mean size is within the margin. Agreement between methods doesn't show that they're right.", "quantities": [{"quantity": "the energy of the whole removal from this site, in eV", "methods_and_checks": ["A model of a step in thermal atomic layer etching. Materials and reagents are varied systematically, so this pair needn't be a known or workable etch. Each value is the energy of its equation's right side less the left, so a large positive one is a very unfavourable step. What isn't in square brackets is a gas. Each gas is the one written molecule, though some would condense or form dimers, as those of Al and Ga do strongly. Plane-wave PAW DFT, with no zero-point terms. Learned potentials proposed the structures, r²SCAN+rVV10 converged them, and any other method is a single point on those. RPBE has no dispersion term, so can put a state that dispersion binds, as it does a large adsorbed molecule, far too high. This sort of step hasn't been checked against measurements on surfaces. With two or more ligands on the atom, one search alone can miss a far lower form. "], "members": [{"member": "1", "note": "[surface] + CH₃CN → [vacancy] + MgF₂(CH₃CN). In r²SCAN+rVV10 the vacancy can heal by 1.0 eV.", "r²SCAN+rVV10": 5.11, "HSE06-D3(BJ)": 4.89, "rev-vdW-DF2": 4.42, "RPBE": 3.5, "ωB97M-V": 4.92}, {"member": "2", "note": "[surface] + 2 CH₃CN → [vacancy] + MgF₂(CH₃CN)₂. In r²SCAN+rVV10 the vacancy can heal by 1.0 eV.", "r²SCAN+rVV10": 4.38, "HSE06-D3(BJ)": 4.19, "rev-vdW-DF2": 3.77, "RPBE": 2.98, "ωB97M-V": 4.23}], "agreement": {"margin": 0.03, "all methods but RPBE": {"on_each_member's_sign": {"agree": 2, "disagree": 0}, "on_each_pair's_order": {"agree": 1, "disagree": 0}}, "all methods": {"on_each_member's_sign": {"agree": 2, "disagree": 0}, "on_each_pair's_order": {"agree": 1, "disagree": 0}}, "HSE06-D3(BJ) against r²SCAN+rVV10": {"on_each_member's_sign": {"agree": 2, "disagree": 0}, "on_each_pair's_order": {"agree": 1, "disagree": 0}, "mean_difference": -0.205, "mean_absolute_difference_as_percent_of_the_mean_size": 4.3, "mean_absolute_difference_in_changes_between_members_as_percent_of_their_mean_size": 4.1}, "rev-vdW-DF2 against r²SCAN+rVV10": {"on_each_member's_sign": {"agree": 2, "disagree": 0}, "on_each_pair's_order": {"agree": 1, "disagree": 0}, "mean_difference": -0.65, "mean_absolute_difference_as_percent_of_the_mean_size": 13.7, "mean_absolute_difference_in_changes_between_members_as_percent_of_their_mean_size": 11.0}, "ωB97M-V against r²SCAN+rVV10": {"on_each_member's_sign": {"agree": 2, "disagree": 0}, "on_each_pair's_order": {"agree": 1, "disagree": 0}, "mean_difference": -0.17, "mean_absolute_difference_as_percent_of_the_mean_size": 3.6, "mean_absolute_difference_in_changes_between_members_as_percent_of_their_mean_size": 5.5}, "RPBE against r²SCAN+rVV10": {"on_each_member's_sign": {"agree": 2, "disagree": 0}, "on_each_pair's_order": {"agree": 1, "disagree": 0}, "mean_difference": -1.51, "mean_absolute_difference_as_percent_of_the_mean_size": 31.7, "mean_absolute_difference_in_changes_between_members_as_percent_of_their_mean_size": 28.8}}}, {"quantity": "the energy of the whole removal from the bulk crystal, in eV", "methods_and_checks": ["A model of a step in thermal atomic layer etching. Materials and reagents are varied systematically, so this pair needn't be a known or workable etch. Each value is the energy of its equation's right side less the left, so a large positive one is a very unfavourable step. What isn't in square brackets is a gas. Each gas is the one written molecule, though some would condense or form dimers, as those of Al and Ga do strongly. Plane-wave PAW DFT, with no zero-point terms. Learned potentials proposed the structures, r²SCAN+rVV10 converged them, and any other method is a single point on those. RPBE has no dispersion term, so can put a state that dispersion binds, as it does a large adsorbed molecule, far too high. This sort of step hasn't been checked against measurements on surfaces. With two or more ligands on the atom, one search alone can miss a far lower form. "], "members": [{"member": "1", "note": "[Mg's share of the crystal] + CH₃CN → MgF₂(CH₃CN).", "r²SCAN+rVV10": 3.28, "HSE06-D3(BJ)": 3.17, "rev-vdW-DF2": 2.82, "RPBE": 2.17, "ωB97M-V": 3.14}, {"member": "2", "note": "[Mg's share of the crystal] + 2 CH₃CN → MgF₂(CH₃CN)₂.", "r²SCAN+rVV10": 2.54, "HSE06-D3(BJ)": 2.47, "rev-vdW-DF2": 2.16, "RPBE": 1.65, "ωB97M-V": 2.46}], "agreement": {"margin": 0.03, "all methods but RPBE": {"on_each_member's_sign": {"agree": 2, "disagree": 0}, "on_each_pair's_order": {"agree": 1, "disagree": 0}}, "all methods": {"on_each_member's_sign": {"agree": 2, "disagree": 0}, "on_each_pair's_order": {"agree": 1, "disagree": 0}}, "HSE06-D3(BJ) against r²SCAN+rVV10": {"on_each_member's_sign": {"agree": 2, "disagree": 0}, "on_each_pair's_order": {"agree": 1, "disagree": 0}, "mean_difference": -0.09, "mean_absolute_difference_as_percent_of_the_mean_size": 3.1, "mean_absolute_difference_in_changes_between_members_as_percent_of_their_mean_size": 5.4}, "rev-vdW-DF2 against r²SCAN+rVV10": {"on_each_member's_sign": {"agree": 2, "disagree": 0}, "on_each_pair's_order": {"agree": 1, "disagree": 0}, "mean_difference": -0.42, "mean_absolute_difference_as_percent_of_the_mean_size": 14.4, "mean_absolute_difference_in_changes_between_members_as_percent_of_their_mean_size": 10.8}, "ωB97M-V against r²SCAN+rVV10": {"on_each_member's_sign": {"agree": 2, "disagree": 0}, "on_each_pair's_order": {"agree": 1, "disagree": 0}, "mean_difference": -0.11, "mean_absolute_difference_as_percent_of_the_mean_size": 3.8, "mean_absolute_difference_in_changes_between_members_as_percent_of_their_mean_size": 8.1}, "RPBE against r²SCAN+rVV10": {"on_each_member's_sign": {"agree": 2, "disagree": 0}, "on_each_pair's_order": {"agree": 1, "disagree": 0}, "mean_difference": -1.0, "mean_absolute_difference_as_percent_of_the_mean_size": 34.4, "mean_absolute_difference_in_changes_between_members_as_percent_of_their_mean_size": 29.7}}}]}